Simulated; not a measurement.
{"series": "Wet etching of Si(CH₃)(OH)₂–OSiH₃ by HF₂⁻", "what_changes": "the number of explicit waters", "about": "These values are gathered from the members' own records, and the series may have further members that aren't given here. A pair of members is compared in the methods that have both. The methods disagree on it if two put it in opposite orders, each by more than any stated margin, and it's otherwise too close to tell if one is within that margin. Signs are counted likewise. A percentage is null where the mean size is within the margin. Agreement between methods doesn't show that they're right.", "quantities": [{"quantity": "the free-energy barrier at 25 °C, in kJ/mol, as the largest rise from the separate reactants, their complex or an intermediate", "methods_and_checks": ["Each cluster is a free molecule, whose name gives the bond that breaks after a dash, or as atoms 1 and 2 of its SMILES, and one step's rate isn't a film's etch rate. The functionals' values are def2-TZVPD single points by PySCF 2.15.1, in SMD water unless another continuum is named, on B3LYP-D4's structures, which a learned potential proposed, and with B3LYP-D4's vibrations. Any CCSD(T) is Psi4 1.11's DLPNO, with MP2's correction to the basis limit and ωB97M-V's solvation. The separate reactants are the cluster alone, and the etchant with its waters, each at 1 mol/L but for water, which is pure. Every method's barrier is along the path whose top is the lowest found by ωB97M-V, though it may start from a minimum beside that path, and every method's highest free energy is on that same path, which needn't be the lowest by the other methods. These calculations missed their check against measurements. ωB97M-V's barriers are 13 kJ/mol (17%) off on average for molecules in water, and order 49 of 53 clearly different pairs rightly, but its differences are about as far off as the measured ones are large. Against films' etch rates it's 27 kJ/mol (30%) off for Si, Ge and their compounds, and 44 (54%) too low for metals' oxides. It orders only 24 of 35 clear pairs of films rightly, and wrongly makes nitride faster than silica in dilute HF, and Ge slower than Si in H₂O₂.", {"for": ["no further water molecules", "1 further water molecule"], "about": "The continuum alone hydrates a small ion too weakly, so with few waters the separate reactants lie too high, by tens of kJ/mol where there are none, and the levels above them are too low. The barrier can still be much higher, with so little water to carry a proton or hydrate the group that leaves."}], "members": [{"member": "no further water molecules", "note": "Associative.", "ωB97M-V": 42.8, "PBE0-D3(BJ)": 52.4, "r²SCAN-D4": 49.2, "LC-ωPBE-D3(BJ)": 48.6, "CCSD(T)": 42.9, "ωB97M-V in C-PCM": 45.7}, {"member": "1 further water molecule", "note": "Associative.", "ωB97M-V": 52.6, "PBE0-D3(BJ)": 59.2, "r²SCAN-D4": 49.8, "LC-ωPBE-D3(BJ)": 62.0, "CCSD(T)": 56.2, "ωB97M-V in C-PCM": 55.4}, {"member": "2 further water molecules", "note": "Associative.", "ωB97M-V": 64.2, "PBE0-D3(BJ)": 68.8, "r²SCAN-D4": 58.9, "LC-ωPBE-D3(BJ)": 72.6, "CCSD(T)": 70.6, "ωB97M-V in C-PCM": 65.5}, {"member": "3 further water molecules", "note": "Associative.", "ωB97M-V": 67.6, "PBE0-D3(BJ)": 68.6, "r²SCAN-D4": 55.1, "LC-ωPBE-D3(BJ)": 74.9, "CCSD(T)": 79.6, "ωB97M-V in C-PCM": 64.0}, {"member": "4 further water molecules", "note": "Associative.", "ωB97M-V": 65.4, "PBE0-D3(BJ)": 62.9, "r²SCAN-D4": 52.4, "LC-ωPBE-D3(BJ)": 69.2, "ωB97M-V in C-PCM": 60.5}, {"member": "6 further water molecules", "note": "Associative.", "ωB97M-V": 65.4, "PBE0-D3(BJ)": 62.3, "r²SCAN-D4": 58.2, "LC-ωPBE-D3(BJ)": 63.4, "ωB97M-V in C-PCM": 69.0}], "agreement": {"margin": 4.0, "all methods": {"on_each_member's_sign": {"agree": 6, "disagree": 0}, "on_each_pair's_order": {"agree": 5, "disagree": 2, "too_close_to_tell": 8}}, "PBE0-D3(BJ) against ωB97M-V": {"on_each_member's_sign": {"agree": 6, "disagree": 0}, "on_each_pair's_order": {"agree": 7, "disagree": 0, "too_close_to_tell": 8}, "mean_difference": 2.7, "mean_absolute_difference_as_percent_of_the_mean_size": 7.7, "mean_absolute_difference_in_changes_between_members_as_percent_of_their_mean_size": 57.7}, "r²SCAN-D4 against ωB97M-V": {"on_each_member's_sign": {"agree": 6, "disagree": 0}, "on_each_pair's_order": {"agree": 6, "disagree": 0, "too_close_to_tell": 9}, "mean_difference": -5.73, "mean_absolute_difference_as_percent_of_the_mean_size": 13.2, "mean_absolute_difference_in_changes_between_members_as_percent_of_their_mean_size": 78.2}, "LC-ωPBE-D3(BJ) against ωB97M-V": {"on_each_member's_sign": {"agree": 6, "disagree": 0}, "on_each_pair's_order": {"agree": 8, "disagree": 0, "too_close_to_tell": 7}, "mean_difference": 5.45, "mean_absolute_difference_as_percent_of_the_mean_size": 10.3, "mean_absolute_difference_in_changes_between_members_as_percent_of_their_mean_size": 44.2}, "ωB97M-V in C-PCM against ωB97M-V": {"on_each_member's_sign": {"agree": 6, "disagree": 0}, "on_each_pair's_order": {"agree": 9, "disagree": 0, "too_close_to_tell": 6}, "mean_difference": 0.35, "mean_absolute_difference_as_percent_of_the_mean_size": 5.3, "mean_absolute_difference_in_changes_between_members_as_percent_of_their_mean_size": 38.8}, "CCSD(T) against ωB97M-V": {"on_each_member's_sign": {"agree": 4, "disagree": 0}, "on_each_pair's_order": {"agree": 5, "disagree": 0, "too_close_to_tell": 1}, "mean_difference": 5.52, "mean_absolute_difference_as_percent_of_the_mean_size": 9.7, "mean_absolute_difference_in_changes_between_members_as_percent_of_their_mean_size": 44.8}}}, {"quantity": "the path's highest free energy above the separate reactants at 25 °C, in kJ/mol", "methods_and_checks": ["Each cluster is a free molecule, whose name gives the bond that breaks after a dash, or as atoms 1 and 2 of its SMILES, and one step's rate isn't a film's etch rate. The functionals' values are def2-TZVPD single points by PySCF 2.15.1, in SMD water unless another continuum is named, on B3LYP-D4's structures, which a learned potential proposed, and with B3LYP-D4's vibrations. Any CCSD(T) is Psi4 1.11's DLPNO, with MP2's correction to the basis limit and ωB97M-V's solvation. The separate reactants are the cluster alone, and the etchant with its waters, each at 1 mol/L but for water, which is pure. Every method's barrier is along the path whose top is the lowest found by ωB97M-V, though it may start from a minimum beside that path, and every method's highest free energy is on that same path, which needn't be the lowest by the other methods. These calculations missed their check against measurements. ωB97M-V's barriers are 13 kJ/mol (17%) off on average for molecules in water, and order 49 of 53 clearly different pairs rightly, but its differences are about as far off as the measured ones are large. Against films' etch rates it's 27 kJ/mol (30%) off for Si, Ge and their compounds, and 44 (54%) too low for metals' oxides. It orders only 24 of 35 clear pairs of films rightly, and wrongly makes nitride faster than silica in dilute HF, and Ge slower than Si in H₂O₂.", {"for": ["no further water molecules", "1 further water molecule"], "about": "The continuum alone hydrates a small ion too weakly, so with few waters the separate reactants lie too high, by tens of kJ/mol where there are none, and the levels above them are too low. The barrier can still be much higher, with so little water to carry a proton or hydrate the group that leaves."}], "members": [{"member": "no further water molecules", "ωB97M-V": 37.2, "PBE0-D3(BJ)": 45.8, "r²SCAN-D4": 36.4, "LC-ωPBE-D3(BJ)": 48.3, "CCSD(T)": 38.1, "ωB97M-V in C-PCM": 40.9}, {"member": "1 further water molecule", "ωB97M-V": 52.6, "PBE0-D3(BJ)": 59.2, "r²SCAN-D4": 49.8, "LC-ωPBE-D3(BJ)": 62.0, "CCSD(T)": 56.2, "ωB97M-V in C-PCM": 55.4}, {"member": "2 further water molecules", "ωB97M-V": 64.2, "PBE0-D3(BJ)": 68.8, "r²SCAN-D4": 58.9, "LC-ωPBE-D3(BJ)": 72.6, "CCSD(T)": 70.6, "ωB97M-V in C-PCM": 65.5}, {"member": "3 further water molecules", "ωB97M-V": 67.6, "PBE0-D3(BJ)": 68.6, "r²SCAN-D4": 55.1, "LC-ωPBE-D3(BJ)": 74.9, "CCSD(T)": 79.6, "ωB97M-V in C-PCM": 64.0}, {"member": "4 further water molecules", "ωB97M-V": 65.4, "PBE0-D3(BJ)": 62.9, "r²SCAN-D4": 52.4, "LC-ωPBE-D3(BJ)": 69.2, "ωB97M-V in C-PCM": 60.5}, {"member": "6 further water molecules", "ωB97M-V": 65.4, "PBE0-D3(BJ)": 62.3, "r²SCAN-D4": 58.2, "LC-ωPBE-D3(BJ)": 63.4, "ωB97M-V in C-PCM": 69.0}], "agreement": {"margin": 4.0, "all methods": {"on_each_member's_sign": {"agree": 6, "disagree": 0}, "on_each_pair's_order": {"agree": 7, "disagree": 2, "too_close_to_tell": 6}}, "PBE0-D3(BJ) against ωB97M-V": {"on_each_member's_sign": {"agree": 6, "disagree": 0}, "on_each_pair's_order": {"agree": 7, "disagree": 0, "too_close_to_tell": 8}, "mean_difference": 2.53, "mean_absolute_difference_as_percent_of_the_mean_size": 7.5, "mean_absolute_difference_in_changes_between_members_as_percent_of_their_mean_size": 46.7}, "r²SCAN-D4 against ωB97M-V": {"on_each_member's_sign": {"agree": 6, "disagree": 0}, "on_each_pair's_order": {"agree": 8, "disagree": 0, "too_close_to_tell": 7}, "mean_difference": -6.93, "mean_absolute_difference_as_percent_of_the_mean_size": 11.8, "mean_absolute_difference_in_changes_between_members_as_percent_of_their_mean_size": 48.0}, "LC-ωPBE-D3(BJ) against ωB97M-V": {"on_each_member's_sign": {"agree": 6, "disagree": 0}, "on_each_pair's_order": {"agree": 8, "disagree": 0, "too_close_to_tell": 7}, "mean_difference": 6.33, "mean_absolute_difference_as_percent_of_the_mean_size": 11.9, "mean_absolute_difference_in_changes_between_members_as_percent_of_their_mean_size": 43.5}, "ωB97M-V in C-PCM against ωB97M-V": {"on_each_member's_sign": {"agree": 6, "disagree": 0}, "on_each_pair's_order": {"agree": 9, "disagree": 0, "too_close_to_tell": 6}, "mean_difference": 0.483, "mean_absolute_difference_as_percent_of_the_mean_size": 5.6, "mean_absolute_difference_in_changes_between_members_as_percent_of_their_mean_size": 34.5}, "CCSD(T) against ωB97M-V": {"on_each_member's_sign": {"agree": 4, "disagree": 0}, "on_each_pair's_order": {"agree": 5, "disagree": 0, "too_close_to_tell": 1}, "mean_difference": 5.72, "mean_absolute_difference_as_percent_of_the_mean_size": 10.3, "mean_absolute_difference_in_changes_between_members_as_percent_of_their_mean_size": 35.1}}}]}